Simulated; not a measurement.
{"title": "Diffusion of Os through ZrB₂, as an interstitial", "series": ["Guests in ZrB₂, between the sites", "Os in conducting borides, oxides and phosphides, between the sites"], "method": "Plane-wave PAW DFT in our DFT code, in a neutral periodic cell of the ideal crystal, of fixed size, at 0 K, with no zero-point energy or spin–orbit coupling. The learned potentials PET-MAD-S 1.6 and PET-OMat-S 1.0 proposed starting structures, and give none of the values. r²SCAN relaxed them with quicker settings: a 2×2×2 k-mesh, a smearing of 0.2 eV, coarser grids, larger cores for a host's late metals, and plane waves that fade out around 390 eV. r²SCAN's energies are single points at those structures, on a 5×5×5 mesh (interpolated from a coarser one) with that cutoff at 570 eV and a search for lower electronic and magnetic states, and are extrapolated from a smearing of 0.1 eV to none. PBEsol, RPBE and optB86b-vdW gave single points on the coarse mesh, with spin only where r²SCAN has moments and with those structures stretched to each one's own lattice, and take r²SCAN's correction for the mesh.", "search": "As the barrier was high, each potential led a search of its own. In the one that is kept, the potential found 15 forms and tried 115 paths between them. Over both, r²SCAN made 80 relaxations, screened the saddles that could matter by single points, and made 62 climbing-image elastic bands, from bent starts. No saddle's vibrations were calculated. The search lets the guest push out a host atom that stays near, but adds no other defect to the ideal crystal. This is diffusion through the perfect lattice, while in a real film grain boundaries are often much faster.", "definitions": "The migration barrier is the highest saddle of the lowest path found on which the guest can travel without end, over the defect's lowest form. The highest saddle over the guest's own element is the solution energy plus the barrier. The guest comes from hexagonal close-packed Os. A relaxation volume is by how much the defect would swell the crystal at a fixed shape (which the bulk modulus also assumes), and directions are on the conventional cell's three axes.", "known_errors": "Interstitials' barriers in compounds haven't been checked against measurements. In tests, a final mesh 1.6 times as dense moved 9 barriers by 0.01 eV on average (0.4% of their size, and 0.03 eV at most), and 21 vacancies' formation energies by 0.03 eV on average (1.4% of their size, and 0.13 eV at most). Cells of twice the size moved 14 barriers by 0.09 eV on average (3.0% of their size, and 0.39 eV at most), and 12 vacancies' formation energies by 0.07 eV on average (2.3% of their size, and 0.29 eV at most). VASP in our DFT code's place moved 7 barriers by 0.01 eV on average (0.3% of their size, and 0.02 eV at most), and 4 vacancies' formation energies by 0.01 eV on average (0.3% of their size, and 0.02 eV at most). The search can miss a lower path or form. Of 53 routes that a test searched again, twice as hard and with other potentials, 4 ended with a saddle or a resting form over 0.1 eV lower, and 2 with one that much higher, by up to 23% of the barrier. ", "host": {"name": "ZrB₂", "structure": "AlB₂ type", "space_group": "P6/mmm (191)", "r²SCAN lattice constants, Å": [3.168, 3.168, 3.551], "r²SCAN bulk modulus, GPa": 243, "supercell": "192 sites, at least 12.67 Å from their images", "formation energy, eV per atom": {"r²SCAN": -1.07, "PBEsol": -1.08, "RPBE": -1.0, "optB86b-vdW": -1.05}, "r²SCAN mean Bader charges, e": {"Zr": 1.65, "B": -0.83}, "r²SCAN chemical potentials, in eV from the pure elements'": {"Zr-rich": {"Zr": 0.0, "B": -1.6}, "B-rich": {"Zr": -3.2, "B": 0.0}}}, "values": {"migration barrier, eV": {"r²SCAN": 3.3, "PBEsol": 3.18, "RPBE": 3.16, "optB86b-vdW": 3.2}, "solution energy, eV": {"r²SCAN": 9.28, "PBEsol": 9.68, "RPBE": 9.07, "optB86b-vdW": 9.36}, "highest saddle over the guest's own element, eV": {"r²SCAN": 12.58, "PBEsol": 12.87, "RPBE": 12.23, "optB86b-vdW": 12.56}, "directions": "That barrier is for travel within the (0 0 1) plane or any equivalent.", "migration barrier in all three dimensions (an upper bound), eV": {"r²SCAN": 3.8, "PBEsol": 3.62, "RPBE": 3.67, "optB86b-vdW": 3.67}, "with the guest never resting on a host atom's site": {"lowest such form over the lowest of all, eV": {"r²SCAN": 2.69, "PBEsol": 2.64, "RPBE": 2.64, "optB86b-vdW": 2.73}, "migration barrier from that form, eV": {"r²SCAN": 0.79, "PBEsol": 0.55, "RPBE": 0.76, "optB86b-vdW": 0.57}}, "agreement": "r²SCAN, PBEsol, RPBE and optB86b-vdW put the migration barrier from 3.16 to 3.30 eV, a spread of 4% of r²SCAN's value."}, "rates": {"about": "Each is log₁₀ of a rate in s⁻¹, as ν exp(−E/kT) with that functional's energy. ν is 7.7 THz, the frequency in a sine-shaped well of the limiting hop's r²SCAN height, length and mass. That leaves out the entropy and the number of equivalent hops, which can add two or more decades, and an error of 0.1 eV is 0.75 decades at 400 °C.", "one interstitial's passages over the highest saddle": {"100 °C": {"r²SCAN": -31.7, "PBEsol": -30.1, "RPBE": -29.8, "optB86b-vdW": -30.4}, "400 °C": {"r²SCAN": -11.8, "PBEsol": -11.0, "RPBE": -10.8, "optB86b-vdW": -11.1}, "800 °C": {"r²SCAN": -2.6, "PBEsol": -2.1, "RPBE": -2.0, "optB86b-vdW": -2.2}}}, "the lowest form, in r²SCAN": {"form": "The guest is on a site of B, 0.06 Å from its centre. Empty or shared site: B (1.8 Å from the guest). An atom of B (2.0 Å from the guest) lies off the sites, 1.48 Å from an atom of B. An atom of B (2.0 Å from the guest) lies off the sites, 1.48 Å from an atom of B.", "guest's nearest atoms' distances, Å": {"B": [2.04, 2.04, 2.07, 2.07], "Zr": [2.64, 2.64]}, "guest's moment, μB": 0.0, "relaxation volume, Å³": 30.1, "atoms around the guest (x y z from it, Å)": "B 1.27 -1.59 0.00; B 2.02 -0.31 0.00; B -0.01 2.07 0.00; B -1.80 -1.02 0.00; Zr -1.66 0.96 1.82; Zr -1.66 0.96 -1.82; Zr 1.59 1.05 1.89; Zr -0.11 -1.90 1.89; Zr -0.11 -1.90 -1.89; Zr 1.59 1.05 -1.89; B -1.63 2.82 0.00; B -3.26 0.00 0.00; B 1.57 2.87 0.00; B -1.70 -2.79 0.00; B 1.48 -3.10 0.00; B 3.42 0.26 0.00"}, "the highest saddle, in r²SCAN": {"on a hop in which": "an atom of B moves 1.43 Å and the guest moves 1.15 Å", "guest's nearest atoms' distances, Å": {"B": [1.82, 1.99, 1.99], "Zr": [2.37]}, "guest's moment, μB": 0.0, "relaxation volume, Å³": 31.4, "atoms around the guest (x y z from it, Å)": "B 0.01 1.81 0.22; B -1.93 -0.39 -0.28; B 1.93 -0.39 -0.28; Zr 0.01 -1.34 1.95; Zr 0.01 -1.28 -2.18; B -1.61 -2.11 -0.20; B 1.63 -2.12 -0.20; Zr -1.68 1.52 1.72; Zr 1.70 1.52 1.73; Zr 1.58 1.56 -1.94; Zr -1.57 1.57 -1.94; B 0.00 -2.98 -0.17; B 0.00 3.03 -0.58; B -3.26 0.64 -0.18; B 3.27 0.64 -0.18"}, "path": {"about": "Energies here are r²SCAN's with the quicker settings, over form A, which is the lowest with the final ones. These hops can be repeated without end, and each round advances the guest by 1.58 Å along [1 0 0] on average.", "forms": {"A": {"energy, eV": 0.0, "form": "The guest is on a site of B, 0.06 Å from its centre. Empty or shared site: B (1.8 Å from the guest). An atom of B (2.0 Å from the guest) lies off the sites, 1.48 Å from an atom of B. An atom of B (2.0 Å from the guest) lies off the sites, 1.48 Å from an atom of B."}, "B": {"energy, eV": 2.84, "form": "The guest lies off the sites, 1.09 Å from the nearest. Empty or shared site: B (1.1 Å from the guest). An atom of B (1.8 Å from the guest) lies off the sites, 1.49 Å from an atom of B."}}, "hops": [{"from": "A", "to": "B", "in which": "an atom of B moves 1.43 Å and the guest moves 1.15 Å", "top, eV": 3.35}, {"from": "B", "to": "B", "in which": "the guest moves 0.73 Å", "top, eV": 2.99}, {"from": "B", "to": "A", "in which": "an atom of B moves 1.43 Å and the guest moves 1.15 Å", "top, eV": 3.35}, {"from": "A", "to": "A", "in which": "an atom of B moves 2.65 Å", "top, eV": 0.87}]}, "run_times": ["r²SCAN relaxation of the perfect supercell, in our DFT code (192 atoms): 78 s on 16 vCPUs (AMD EPYC).", "r²SCAN single points at the full cutoff, on the fine mesh with a search for lower electronic states, and on the coarse mesh, in our DFT code, 6 runs (192 to 193 atoms): 40 to 47 s each on one H100.", "single points in PBEsol, RPBE, optB86b-vdW, in our DFT code, 2 runs (192 to 193 atoms): 13 to 42 s each on one H100.", "relaxations of a reference crystal or molecule in each functional, in our DFT code, 8 runs (2 to 36 atoms): 12 to 83 s each on 8 vCPUs (AMD EPYC, Intel Xeon).", "a search for forms and paths with the learned potential PET-OMat-S 1.0, which only proposes structures (193 atoms): 4,159 s on 8 vCPUs (Intel Xeon).", "a stretch of the search for the lowest path, which is many r²SCAN relaxations and elastic bands, in our DFT code, 2 runs (193 atoms): 528 to 1,885 s each on one H100.", "a search for forms and paths with the learned potential PET-MAD-S 1.6, which only proposes structures (193 atoms): 6,977 s on 8 vCPUs (AMD EPYC)."]}